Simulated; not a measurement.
{"formula": "Y3SbS", "space_group": "Cmcm", "property": "orbital make-up of the electronic states", "method": {"name": "r²SCAN+rVV10, with Löwdin's projections of the states", "program": "our DFT code", "known_error": "In our tests on 61 crystals, our DFT code and VASP agreed within 0.05 eV on a centre and 1 point on a share nine times in ten, but another choice of orbitals often changes a share by 10 to 60% of itself, and typically moves a centre by 0.1 eV, or by 0.3 for an early metal's d and 0.7 for a metal's p."}, "notes": ["Our DFT code projects the states on free atoms' orbitals, made orthogonal by Löwdin's method, and our own script averages over energy, so counts and shares are approximate.", "A shell's centre is the mean energy of the middle 80% of its filled states, over all its element's atoms, and its marks are the means around their 10% and 90% points. Its count includes its share of the bonds, so a formally empty shell has one too.", "Energies are from the Fermi level, and states are counted down to −17 eV. A shell may have gaps between its marks, so its centre is a mean and needn't be a level. Weight in a distant band can pull a mark far out, and the centre too.", "Densities of states are of both spins, and are converged to about 5%, except beside narrow peaks and in dips. Those at the Fermi level are averaged over about 0.1 eV, so beside a steep edge they take in its tail.", "The rest of the states lies in shells that aren't named, such as most elements' outer s, or in no orbital, as between the atoms. Most metals' empty p shells aren't projected on, so their neighbours' counts and shares take in part of that weight.", "The d shell of Y is wide enough to take in part of the neighbours' states, so its weight in the filled states and at the Fermi level can be too high.", "These states are calculated without spin–orbit coupling, which would split Sb 5p."], "caution": "The crystal's structure or ground state is in some doubt; see the notes after the results.", "structure": {"cell": {"a": 4.118, "b": 12.507, "c": 9.932}, "sites": [["Y", "4c", 0, 0.0687, 0.25], ["Y", "8f", 0, 0.3626, 0.0533], ["Sb", "4c", 0, 0.7519, 0.25], ["S", "4a", 0, 0, 0]], "relaxed_in": "r²SCAN+rVV10", "starting_structure": "a guess, made by putting other elements into another crystal's structure, and relaxing or resizing it with learned potentials"}, "values": {"filled_shells": {"Y 4d": {"electrons_per_atom": 2.2, "centre_eV": -2.3, "lower_mark_eV": null, "upper_mark_eV": -0.3}, "Sb 5s": {"electrons_per_atom": 1.5, "centre_eV": -9.89, "lower_mark_eV": -10.2, "upper_mark_eV": -9.0}, "Sb 5p": {"electrons_per_atom": 3.8, "centre_eV": -3.09, "lower_mark_eV": -4.2, "upper_mark_eV": -2.1}, "S 3p": {"electrons_per_atom": 4.5, "centre_eV": -5.35, "lower_mark_eV": -5.9, "upper_mark_eV": -4.1}}, "states_at_the_fermi_level_per_eV_per_atom": 0.52, "mean_states_per_eV_per_atom_in_ranges_from_the_fermi_level": {"−1.5 to 0 eV": 0.54, "−0.3 to 0 eV": 0.53, "0 to 0.3 eV": 0.65, "0 to 1.5 eV": 0.59}, "shares_at_the_fermi_level_percent": {"Y 4d": 84, "Sb 5p": 2, "S 3p": 2, "Sb 5s": 1, "the rest": 12}, "states_at_the_fermi_level_per_eV_per_atom_of_its_element": {"Y 4d": 0.72, "Sb 5s": 0.016, "Sb 5p": 0.056, "S 3p": 0.044}}, "ground_state": {"method": "r²SCAN+rVV10", "program": "our DFT code", "energy_above_hull_meV_per_atom": 0, "magnetic_order": "ferromagnetic", "kind_of_order_is_decided_in_this_method": false}, "notes_on_the_results": {"notes": ["Part of Y 4d lies far down, among the s bands, which pull its lower mark down to −7.7 eV, so that isn't given as a value.", "Within 1.5 eV of the Fermi level the density of states, per eV and atom and averaged over about 0.1 eV, is highest (0.94) at −0.70 eV. Within 1.5 eV of the Fermi level it is lowest (0.022) at −1.35 eV.", "The remaining notes are on the crystal's structure and ground state.", "Learned potentials relaxed some other structures of this formula and put them higher, and DFT didn't calculate them, so one may still be lower.", "The magnetic order is undecided, since the lowest states are too close to rank with confidence. DFT often gives a metal weak moments that the real one lacks, so this one's may not be real."]}, "run_times": {"this_property": ["Our DFT code, r²SCAN+rVV10 single point with density of states, 3 runs (10 atoms, 2,023-point k-mesh for the density of states, spin-polarised): from 1.8 min (324 k-points) to 4.1 min (1,176 k-points) on 16 vCPUs (AMD EPYC), summing to 8.5 min."]}}